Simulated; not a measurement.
{"material": "P-3m1 Pr₂O₂Se(0001) on P4/nmm PbBrF(001)", "family": "junctions of semiconductors and insulators", "design": {"substrate": "PbBrF", "film": "Pr2O2Se", "fit": 1}, "method": "One abrupt interface between two stoichiometric slabs in vacuum, at 0 K, with the film strained to the substrate. Indices are on the axes of each space group's standard setting. Each crystal was relaxed beforehand in r²SCAN+rVV10 in VASP. The learned potential PET-MAD ranked its faces and endings, and with D3 chose the arrangement, and but for magnetic metals and some other magnets set the film's thinning and inner displacements and each slab's far face, which DFT holds as they are. r²SCAN+rVV10 in our DFT code (PAW, 480 eV, dipole correction) relaxed up to 6 Å on each side of the interface, and the same atoms of each slab alone, for up to three pairs of endings. The values are those of the pair with the highest work of separation less the cost of its two cuts, which is the potential's less what the bare slabs gain in DFT. Band edges are those of the unstrained bulk crystals in HSE06, plus any spin–orbit shift, lined up by the atoms' potentials in each slab's middle, and followed to the interface along any field there. The spin–orbit shifts of PbBrF are HSE06's own, on that build. They're how far the whole zone's edges move, against the mean potential, when the coupling is turned on. The spin–orbit shifts of Pr₂O₂Se are from r²SCAN in VASP.", "check_against_measurements": {"summary": "The valence offsets were compared with published measurements on 103 pairs, whatever face was measured, and the conduction offsets on 40, many of them derived from measured gaps. They were 0.91 and 0.93 eV off (root mean square). Half of the valence offsets were within 0.38 eV, but 19 missed by over 1 eV, and the worst by 3.9 eV. Sorted afterwards, those with a face that is said to be made neutral by a partly filled plane, or with a warning of a field, did no better than predicting no change, and those with a gap of over 6 eV were about 1.2 eV off. The work and the dipole are unchecked. About a fifth of the library was added after this comparison: most of its magnets, ordered alloys and semimetals, every crystal of over 24 atoms, and those with Pr, Nd or a noble gas.", "properties": {"valence offset": {"bar": "missed, with a mean error in a change of 0.92 eV, against a bar of 0.35 and 1.76 for predicting no change", "least_change_taken_as_resolved": "0.95 eV"}, "conduction offset": {"bar": "missed, with a mean error in a change of 0.70 eV, against a bar of 0.35 and 1.42 for predicting no change", "least_change_taken_as_resolved": "0.95 eV"}}}, "warnings": ["The 4f electrons of Pr are held in the core, as for a trivalent atom, by pslibrary's PAW files with an added f projector that was set by agreement with VASP.", "In real Pr₂O₂Se, 4f levels can lie inside this gap, which may then be narrower, and neither code has them.", "Nothing tests how far the two crystals would react in time, or whether this interface could be grown. Other faces, endings or oxygen contents can give very different values."], "caution": "Some of these results are doubtful; see the notes after them.", "substrate": {"formula": "PbBrF", "space_group": "P4/nmm", "lattice_lengths_A": [4.174, 4.174, 7.55], "face": "(001)", "cells_in_the_ending": 1, "outer_planes_before_relaxing": "Br, Pb at 1.2 Å, F₂ at 2.6 Å", "on_the_relaxed_bare_face": "each element's outermost atom lies at a depth of 0.0 Å for Br, 1.3 Å for Pb and 2.7 Å for F", "hse06_gap_eV": 3.18, "r2scan_rvv10_gap_without_spin_orbit_coupling_eV": 2.93, "spin_orbit_coupling_included": true, "bare_ionisation_energy_eV": 7.61, "bare_electron_affinity_eV": 4.42}, "film": {"formula": "Pr2O2Se", "space_group": "P-3m1", "lattice_lengths_A": [4.028, 4.028, 7.082], "face": "(0001)", "cells_in_the_ending": 1, "outer_planes_before_relaxing": "O, Pr at 0.6 Å, Se at 2.7 Å", "on_the_relaxed_bare_face": "each element's outermost atom lies at a depth of 0.0 Å for O, 0.6 Å for Pr and 2.6 Å for Se", "note": "The lattice lengths are the unstrained crystal's, and the bare levels the strained film's.", "hse06_gap_eV": 3.0, "r2scan_rvv10_gap_without_spin_orbit_coupling_eV": 2.47, "spin_orbit_coupling_included": true, "bare_ionisation_energy_eV": 4.82, "bare_electron_affinity_eV": 1.81}, "fit": "6 cells of Pr₂O₂Se(0001) on 5 of PbBrF(001), with [11-20] along [100], in 87.1 Å² and 180 atoms; the film is strained by +3.6% and −0.3% in the plane and −1.3% along its normal", "values": {"valence_offset_eV": 2.73, "conduction_offset_eV": 2.55, "work_of_separation_J_per_m2": 0.29, "shortest_distance_across_A": 3.18, "interface_dipole_eV": -0.06, "alignment": "staggered (type II), with the lower conduction edge in PbBrF and the higher valence edge in Pr₂O₂Se"}, "standard_errors": {}, "definitions": {"valence_offset_eV": "The film's valence edge less the substrate's.", "conduction_offset_eV": "The film's conduction edge less the substrate's.", "work_of_separation_J_per_m2": "The energy to part the interface into two relaxed slabs, with the film still strained.", "shortest_distance_across_A": "The shortest distance between an atom of the substrate and one of the film.", "interface_dipole_eV": "How far joining raises the film's levels against the substrate's, from where a common vacuum level puts them."}, "search": ["the learned potential PET-MAD, with D3's dispersion, relaxed 32 placings, and has a work of separation of 0.40 J/m² for this one", "PbBrF ends, before relaxing and in one cell of its face, in Br, Pb at 1.2 Å, F₂ at 2.6 Å", "Pr₂O₂Se ends, before relaxing and in one cell of its face, in O, Pr at 0.6 Å, Se at 2.7 Å", "the potential has no spin, and was given La in place of Pr"], "other_endings": [], "bonding": "shortest distance across 3.18 Å (O–Br, the film's atom first); contacts within 1.17 times their covalent radii and 0.7 Å of both atoms' shortest: Pr–Br 4.6 per nm² at 3.44–3.64 Å", "structure": {"cell_A": [[4.174, 0.0, 0.0], [0.0, 20.871, 0.0], [0.0, 0.0, 56.0]], "symbols": "Br Pb F F Pb Br Br Pb F F Pb Br Br Pb F F Pb Br Br Pb F F Pb Br Br Pb F F Pb Br Br Pb F F Pb Br Br Pb F F Pb Br Br Pb F F Pb Br Br Pb F F Pb Br Br Pb F F Pb Br Br Pb F F Pb Br Br Pb F F Pb Br Br Pb F F Pb Br Br Pb F F Pb Br Br Pb F F Pb Br O Pr Se Pr O O Pr Se Pr O O Pr Se Pr O O Pr Se Pr O O Pr Se Pr O O Pr Se Pr O O Pr Se Pr O O Pr Se Pr O O Pr Se Pr O O Pr Se Pr O O Pr Se Pr O O Pr Se Pr O O Pr Se Pr O O Pr Se Pr O O Pr Se Pr O O Pr Se Pr O O Pr Se Pr O O Pr Se Pr O", "substrate_atoms": 90, "positions_from_the_learned_potential_A": [[2.09, 0.01, 6.64], [4.17, 2.08, 7.91], [0.0, 0.0, 9.38], [2.09, 2.09, 9.38], [2.09, 0.0, 10.84], [0.0, 2.09, 12.05], [2.09, 0.0, 14.31], [0.0, 2.09, 15.5], [0.0, 0.0, 16.95], [2.09, 2.09, 16.95], [2.09, 0.0, 18.4], [0.0, 2.09, 19.6], [2.09, 0.0, 21.86], [4.16, 2.12, 22.98], [4.16, 0.01, 24.49], [2.09, 2.11, 24.49], [2.14, 0.01, 25.86], [0.02, 2.15, 27.25], [2.09, 4.18, 6.64], [4.17, 6.26, 7.91], [0.0, 4.18, 9.38], [2.09, 6.26, 9.38], [2.09, 4.18, 10.84], [0.0, 6.26, 12.05], [2.09, 4.17, 14.31], [0.0, 6.26, 15.5], [0.0, 4.17, 16.95], [2.09, 6.26, 16.95], [2.09, 4.17, 18.4], [0.0, 6.26, 19.6], [2.09, 4.17, 21.86], [4.16, 6.27, 22.99], [0.01, 4.18, 24.49], [2.1, 6.26, 24.49], [2.01, 4.17, 25.9], [0.04, 6.27, 27.25], [2.09, 8.35, 6.64], [4.17, 10.43, 7.91], [0.0, 8.35, 9.38], [2.09, 10.44, 9.38], [2.09, 8.35, 10.84], [0.0, 10.44, 12.05], [2.09, 8.35, 14.31], [0.0, 10.44, 15.5], [0.0, 8.35, 16.95], [2.09, 10.44, 16.95], [2.09, 8.35, 18.4], [0.0, 10.44, 19.6], [2.09, 8.35, 21.86], [4.17, 10.41, 22.99], [4.16, 8.34, 24.49], [2.07, 10.41, 24.48], [2.12, 8.34, 25.91], [4.07, 10.37, 27.23], [2.09, 12.53, 6.64], [4.17, 14.6, 7.91], [0.0, 12.53, 9.38], [2.09, 14.61, 9.38], [2.09, 12.52, 10.84], [0.0, 14.61, 12.05], [2.09, 12.52, 14.31], [0.0, 14.61, 15.5], [0.0, 12.52, 16.95], [2.09, 14.61, 16.95], [2.09, 12.52, 18.4], [0.0, 14.61, 19.6], [2.09, 12.52, 21.86], [4.16, 14.59, 22.97], [0.01, 12.51, 24.49], [2.12, 14.6, 24.5], [2.09, 12.52, 25.89], [0.16, 14.55, 27.22], [2.09, 16.7, 6.64], [4.17, 18.78, 7.91], [0.0, 16.7, 9.38], [2.09, 18.79, 9.38], [2.09, 16.7, 10.84], [0.0, 18.78, 12.05], [2.09, 16.7, 14.31], [0.0, 18.78, 15.5], [0.0, 16.7, 16.95], [2.09, 18.78, 16.95], [2.09, 16.7, 18.4], [0.0, 18.78, 19.6], [2.09, 16.7, 21.86], [4.16, 18.8, 22.95], [0.0, 16.7, 24.5], [2.06, 18.8, 24.49], [2.05, 16.71, 25.85], [4.05, 18.82, 27.23], [1.02, 20.72, 49.36], [3.1, 1.03, 48.82], [1.01, 2.17, 46.75], [1.01, 20.71, 44.68], [3.1, 0.98, 44.08], [1.01, 20.73, 42.32], [3.1, 0.99, 41.72], [1.01, 2.15, 39.71], [1.01, 20.71, 37.7], [3.1, 0.98, 37.1], [1.01, 20.73, 35.34], [3.1, 0.99, 34.7], [1.01, 2.14, 32.66], [1.0, 20.66, 30.61], [3.01, 0.91, 30.1], [3.1, 17.24, 49.36], [1.01, 18.42, 48.82], [3.1, 19.56, 46.75], [3.1, 17.23, 44.68], [1.01, 18.37, 44.08], [3.1, 17.25, 42.32], [1.01, 18.39, 41.72], [3.1, 19.55, 39.71], [3.1, 17.23, 37.7], [1.01, 18.37, 37.1], [3.1, 17.25, 35.34], [1.01, 18.38, 34.71], [3.1, 19.54, 32.71], [3.1, 17.22, 30.65], [1.09, 18.35, 30.18], [1.02, 13.76, 49.36], [3.1, 14.94, 48.82], [1.01, 16.08, 46.75], [1.01, 13.75, 44.68], [3.1, 14.89, 44.08], [1.01, 13.77, 42.32], [3.1, 14.91, 41.72], [1.01, 16.07, 39.71], [1.01, 13.75, 37.7], [3.1, 14.89, 37.1], [1.01, 13.77, 35.34], [3.1, 14.9, 34.7], [1.01, 16.05, 32.71], [1.0, 13.77, 30.57], [3.01, 14.95, 30.14], [3.1, 10.28, 49.36], [1.01, 11.46, 48.82], [3.1, 12.6, 46.75], [3.1, 10.27, 44.68], [1.01, 11.41, 44.08], [3.1, 10.29, 42.32], [1.01, 11.43, 41.72], [3.1, 12.59, 39.71], [3.1, 10.27, 37.7], [1.01, 11.41, 37.1], [3.1, 10.29, 35.34], [1.01, 11.43, 34.69], [3.1, 12.58, 32.66], [3.09, 10.28, 30.52], [1.11, 11.49, 30.06], [1.02, 6.8, 49.36], [3.1, 7.99, 48.82], [1.01, 9.13, 46.75], [1.01, 6.79, 44.68], [3.1, 7.93, 44.08], [1.01, 6.81, 42.32], [3.1, 7.95, 41.72], [1.01, 9.11, 39.71], [1.01, 6.79, 37.7], [3.1, 7.93, 37.1], [1.01, 6.81, 35.34], [3.1, 7.95, 34.68], [1.0, 9.1, 32.63], [1.01, 6.76, 30.49], [2.98, 7.97, 30.01], [3.1, 3.33, 49.36], [1.01, 4.51, 48.82], [3.1, 5.65, 46.75], [3.1, 3.32, 44.68], [1.01, 4.46, 44.08], [3.1, 3.33, 42.32], [1.01, 4.47, 41.72], [3.1, 5.63, 39.71], [3.1, 3.32, 37.7], [1.01, 4.46, 37.1], [3.1, 3.33, 35.34], [1.01, 4.47, 34.69], [3.1, 5.62, 32.62], [3.11, 3.25, 30.53], [1.12, 4.42, 30.03]], "relaxed_positions_A": [[2.09, 0.01, 6.64], [4.17, 2.08, 7.91], [0.0, 0.0, 9.38], [2.09, 2.09, 9.38], [2.09, 0.0, 10.84], [0.0, 2.09, 12.05], [2.09, 0.0, 14.31], [0.0, 2.09, 15.5], [0.0, 0.0, 16.95], [2.09, 2.09, 16.95], [2.09, 0.0, 18.4], [0.0, 2.09, 19.6], [2.09, 0.0, 21.86], [4.17, 2.13, 23.08], [4.16, 0.02, 24.52], [2.08, 2.11, 24.52], [2.15, 0.01, 25.95], [0.01, 2.15, 27.2], [2.09, 4.18, 6.64], [4.17, 6.26, 7.91], [0.0, 4.18, 9.38], [2.09, 6.26, 9.38], [2.09, 4.18, 10.84], [0.0, 6.26, 12.05], [2.09, 4.17, 14.31], [0.0, 6.26, 15.5], [0.0, 4.17, 16.95], [2.09, 6.26, 16.95], [2.09, 4.17, 18.4], [0.0, 6.26, 19.6], [2.09, 4.17, 21.86], [4.17, 6.26, 23.1], [0.01, 4.19, 24.53], [2.09, 6.26, 24.53], [1.99, 4.18, 26.02], [0.02, 6.27, 27.22], [2.09, 8.35, 6.64], [4.17, 10.43, 7.91], [0.0, 8.35, 9.38], [2.09, 10.44, 9.38], [2.09, 8.35, 10.84], [0.0, 10.44, 12.05], [2.09, 8.35, 14.31], [0.0, 10.44, 15.5], [0.0, 8.35, 16.95], [2.09, 10.44, 16.95], [2.09, 8.35, 18.4], [0.0, 10.44, 19.6], [2.09, 8.35, 21.86], [4.18, 10.4, 23.08], [4.15, 8.34, 24.53], [2.07, 10.41, 24.52], [2.16, 8.34, 26.02], [4.09, 10.39, 27.19], [2.09, 12.53, 6.64], [4.17, 14.6, 7.91], [0.0, 12.53, 9.38], [2.09, 14.61, 9.38], [2.09, 12.52, 10.84], [0.0, 14.61, 12.05], [2.09, 12.52, 14.31], [0.0, 14.61, 15.5], [0.0, 12.52, 16.95], [2.09, 14.61, 16.95], [2.09, 12.52, 18.4], [0.0, 14.61, 19.6], [2.09, 12.52, 21.86], [4.17, 14.58, 23.04], [0.01, 12.51, 24.51], [2.12, 14.6, 24.5], [2.07, 12.51, 25.94], [0.12, 14.55, 27.16], [2.09, 16.7, 6.64], [4.17, 18.78, 7.91], [0.0, 16.7, 9.38], [2.09, 18.79, 9.38], [2.09, 16.7, 10.84], [0.0, 18.78, 12.05], [2.09, 16.7, 14.31], [0.0, 18.78, 15.5], [0.0, 16.7, 16.95], [2.09, 18.78, 16.95], [2.09, 16.7, 18.4], [0.0, 18.78, 19.6], [2.09, 16.7, 21.86], [4.17, 18.8, 23.04], [0.01, 16.69, 24.51], [2.06, 18.79, 24.5], [2.06, 16.7, 25.9], [4.09, 18.81, 27.14], [1.01, 20.72, 49.21], [3.1, 1.03, 48.68], [1.01, 2.17, 46.61], [1.01, 20.71, 44.54], [3.1, 0.98, 43.94], [1.01, 20.73, 42.18], [3.1, 1.0, 41.58], [1.01, 2.16, 39.56], [1.01, 20.71, 37.55], [3.1, 0.98, 36.95], [1.01, 20.73, 35.19], [3.1, 1.0, 34.59], [1.02, 2.15, 32.56], [1.0, 20.65, 30.59], [3.04, 0.9, 30.0], [3.1, 17.24, 49.21], [1.01, 18.42, 48.68], [3.1, 19.56, 46.61], [3.1, 17.23, 44.54], [1.01, 18.37, 43.94], [3.1, 17.25, 42.18], [1.01, 18.39, 41.58], [3.1, 19.55, 39.56], [3.1, 17.23, 37.55], [1.01, 18.37, 36.95], [3.1, 17.25, 35.19], [1.01, 18.39, 34.6], [3.1, 19.54, 32.61], [3.11, 17.22, 30.62], [1.07, 18.34, 30.08], [1.01, 13.76, 49.21], [3.1, 14.94, 48.68], [1.01, 16.08, 46.61], [1.01, 13.75, 44.54], [3.1, 14.89, 43.94], [1.01, 13.77, 42.18], [3.1, 14.91, 41.58], [1.01, 16.07, 39.56], [1.01, 13.75, 37.55], [3.1, 14.89, 36.95], [1.01, 13.77, 35.19], [3.1, 14.91, 34.59], [1.01, 16.06, 32.61], [1.0, 13.77, 30.57], [3.03, 14.93, 30.06], [3.1, 10.28, 49.21], [1.01, 11.47, 48.68], [3.1, 12.61, 46.61], [3.1, 10.27, 44.54], [1.01, 11.42, 43.94], [3.1, 10.29, 42.18], [1.01, 11.43, 41.58], [3.1, 12.59, 39.56], [3.1, 10.27, 37.55], [1.01, 11.42, 36.95], [3.1, 10.29, 35.19], [1.01, 11.43, 34.58], [3.1, 12.58, 32.57], [3.11, 10.29, 30.5], [1.09, 11.48, 29.98], [1.01, 6.81, 49.21], [3.1, 7.99, 48.68], [1.01, 9.13, 46.61], [1.01, 6.8, 44.54], [3.1, 7.94, 43.94], [1.01, 6.81, 42.18], [3.1, 7.95, 41.58], [1.01, 9.11, 39.56], [1.01, 6.8, 37.55], [3.1, 7.94, 36.95], [1.01, 6.81, 35.19], [3.1, 7.96, 34.58], [1.01, 9.1, 32.53], [1.01, 6.77, 30.48], [3.01, 7.97, 29.91], [3.1, 3.33, 49.21], [1.01, 4.51, 48.68], [3.1, 5.65, 46.61], [3.1, 3.32, 44.54], [1.01, 4.46, 43.94], [3.1, 3.33, 42.18], [1.01, 4.48, 41.58], [3.1, 5.64, 39.56], [3.1, 3.32, 37.55], [1.01, 4.46, 36.95], [3.1, 3.33, 35.19], [1.01, 4.48, 34.58], [3.1, 5.62, 32.52], [3.12, 3.25, 30.51], [1.1, 4.41, 29.92]], "largest_force_eV_per_A": 0.053}, "notes_on_the_results": {"warnings": ["The comparison with measurements had no search of the whole zone, and took every spin–orbit shift from r²SCAN, so it doesn't test how the edges of PbBrF are found here."]}, "run_times": ["structure search with the learned potential PET-MAD and D3 (180 atoms): 272 s on 16 vCPUs (Intel Xeon).", "r²SCAN+rVV10 potentials and edges of a bulk crystal in our DFT code, 2 runs (5 to 6 atoms): 6 to 7 s each on 16 vCPUs (AMD EPYC).", "HSE06 band edges of a bulk crystal in our DFT code (6 atoms): 7 s on 16 vCPUs (AMD EPYC).", "HSE06 band edges of a bulk crystal in our DFT code (5 atoms): 22 s on 16 vCPUs (AMD EPYC).", "r²SCAN+rVV10 relaxation of a slab in our DFT code, 3 runs (90 to 180 atoms): 100 to 1,362 s each on 16 vCPUs (AMD EPYC).", "r²SCAN+rVV10 single point of a slab in our DFT code (180 atoms): 987 s on 60 vCPUs (Intel Xeon).", "r²SCAN+rVV10 single point of a slab in our DFT code, 2 runs (90 atoms): 90 to 101 s each on 16 vCPUs (AMD EPYC, Intel Xeon).", "HSE06 band edges of PbBrF, at listed points and over the zone, in our DFT code (6 atoms): 11 s on 16 vCPUs (AMD EPYC).", "HSE06 band edges of PbBrF over the zone, without and with spin–orbit coupling, each started from r²SCAN, in our DFT code (6 atoms): 114 s on 16 vCPUs (Intel Xeon).", "HSE06 band edges of Pr₂O₂Se, at listed points and over the zone, in our DFT code (5 atoms): 13 s on 16 vCPUs (AMD EPYC)."]}